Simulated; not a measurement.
{"formula": "Cs2BeH4", "space_group": "Pnma", "property": "relaxed structure and formation energy", "method": {"name": "r²SCAN", "program": "dft", "known_error": "On compounds other than oxides and halides in our tests, it missed measured formation enthalpies by 0.06 eV per atom and volumes by 1.6% on average. Its competing phases and elements may have used any of our builds. Put on one zero, their energies agreed within 0.13 meV per atom in nine of ten, but about one magnetic run in fifty ended in another state."}, "notes": ["A learned potential took the relaxation's first steps, and DFT finished it. No distortion of lower symmetry was looked for, except any that an order of spins or orbitals brings, so the crystal may be unstable against one.", "The hull is built from a list of measured and predicted phases of these elements, in the same method. Most of those were relaxed by a learned potential and then loosely by DFT, which in a few left the potential's cell as it was.", "The formation energy leaves out zero-point energy, which matters with so much hydrogen.", "A label such as Cs1 counts that element's sites, in the structure's order.", "The formation energy is relative to bcc Cs, hcp Be and H₂ molecules.", "The gap in r²SCAN is typically 20 to 30% too narrow, by our tests."], "structure": {"cell": {"a": 8.382, "b": 6.077, "c": 10.637}, "sites": [["Cs", "4c", 0.0143, 0.25, 0.1812], ["Cs", "4c", 0.3447, 0.25, 0.9038], ["Be", "4c", 0.25, 0.25, 0.5874], ["H", "4c", 0.1946, 0.25, 0.4564], ["H", "4c", 0.4245, 0.25, 0.596], ["H", "8d", 0.1877, 0.0532, 0.6499]], "relaxed_in": "r²SCAN", "before_relaxation": {"source": "a guess, made by putting other elements into another crystal's structure, and relaxing or resizing it with learned potentials", "space_group": "Pnma", "cell": {"a": 8.316, "b": 6.019, "c": 10.641}, "sites": [["Cs", "4c", 0.0136, 0.25, 0.1802], ["Cs", "4c", 0.3449, 0.25, 0.9047], ["Be", "4c", 0.2483, 0.25, 0.5878], ["H", "4c", 0.1915, 0.25, 0.457], ["H", "4c", 0.4242, 0.25, 0.596], ["H", "8d", 0.1861, 0.0501, 0.65]]}}, "values": {"formation_energy_eV_per_atom": -0.38, "energy_above_hull_meV_per_atom": 0, "cohesive_energy_eV_per_atom": 2.45, "band_gap_eV": 4.78, "gap_is_direct": true, "least_direct_gap_eV": 4.78, "density_g_per_cm3": 3.42, "volume_Å3_per_atom": 19.35, "magnetic_order": "none", "dimensions_of_bonding": 3, "is_polar": false, "nearest_neighbours_Å": {"Be–H": 1.46, "Cs–H": 3.04}, "neighbours": {"Cs1": "9 H at 3.04 to 3.29 Å", "Cs2": "11 H at 3.11 to 3.52 Å and 2 Be at 3.40 and 3.46 Å (Be–Cs–Be 105°)", "Be": "4 H (2 at 1.46 and 2 at 1.47 Å) [BeH₄ tetrahedron]", "H1": "1 Be at 1.47 Å and 5 Cs (1 at 3.05, 2 at 3.11 and 2 at 3.29 Å)", "H2": "1 Be at 1.47 Å and 5 Cs at 3.04 to 3.52 Å", "H3": "1 Be at 1.46 Å and 5 Cs at 3.08 to 3.23 Å"}, "lowest_mixture_of_other_formulas": [{"formula": "Cs3BeH5", "space_group": "I4/mcm", "share_of_atoms": 0.643, "formation_energy_eV_per_atom": -0.344, "structure_is_by_analogy": true}, {"formula": "CsBeH3", "space_group": "C2/m", "share_of_atoms": 0.357, "formation_energy_eV_per_atom": -0.322, "structure_is_by_analogy": true}], "energy_above_that_mixture_meV_per_atom": -43}, "notes_on_the_results": {"notes": ["Learned potentials relaxed some other structures of this formula and put them higher, and DFT didn't calculate them, so one may still be lower. The nearest are in space groups P2_1/m and I4/mmm, and are estimated to lie about 30 and 260 meV per atom higher.", "The relaxed crystal is itself among the listed phases, one built by analogy with a form of Cs₂MgH₄.", "No moments survive from a start with parallel spins.", "The band gap is direct, at Γ."]}, "run_times": {"relaxation_and_ground_state": ["The learned potential PET-MAD, first guess at the structure, which DFT may not use (28 atoms): 12 s on 4 vCPUs (AMD EPYC).", "r²SCAN single point (28 atoms, 24 k-points, spin-polarised): 31 s on 4 vCPUs (Intel Xeon).", "r²SCAN single point (28 atoms, 72 k-points): 7 s on 16 vCPUs (Intel Xeon).", "r²SCAN relaxation (28 atoms, 24 k-points, 5 steps): 14 s on 16 vCPUs (Intel Xeon).", "r²SCAN single point with band energies, 2 runs (28 atoms, 24 k-points): 13 s (bands at 42 k-points) and 17 s (bands at 15 k-points) on 16 vCPUs (Intel Xeon).", "r²SCAN single point with band energies (28 atoms, 24 k-points, bands at 7 k-points): 18 s on 4 vCPUs (Intel Xeon).", "Together these used 18 vCPU-minutes."]}}